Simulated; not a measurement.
{"material": "I4/mmm Ba₃In₂O₆(001) on Pm-3m ScF₃(100)", "family": "junctions of semiconductors and insulators", "design": {"substrate": "ScF3", "film": "Ba3In2O6", "fit": 1}, "method": "One abrupt interface between two stoichiometric slabs in vacuum, at 0 K, with the film strained to the substrate. Indices are on the axes of each space group's standard setting. Each crystal was relaxed beforehand in r²SCAN+rVV10 in VASP. The learned potential PET-MAD ranked its faces and endings, and with D3 chose the arrangement, and but for magnetic metals and some other magnets set the film's thinning and inner displacements and each slab's far face, which DFT holds as they are. r²SCAN+rVV10 in our DFT code (PAW, 480 eV, dipole correction) relaxed up to 6 Å on each side of the interface, and the same atoms of each slab alone, for up to three pairs of endings. The values are those of the pair with the highest work of separation less the cost of its two cuts, which is the potential's less what the bare slabs gain in DFT. Band edges are those of the unstrained bulk crystals in HSE06, plus any spin–orbit shift from r²SCAN in VASP, lined up by the atoms' potentials in each slab's middle, and followed to the interface along any field there.", "check_against_measurements": {"summary": "The valence offsets were compared with published measurements on 103 pairs, whatever face was measured, and the conduction offsets on 40, many of them derived from measured gaps. They were 0.91 and 0.93 eV off (root mean square). Half of the valence offsets were within 0.38 eV, but 19 missed by over 1 eV, and the worst by 3.9 eV. Sorted afterwards, those with a face that is said to be made neutral by a partly filled plane, or with a warning of a field, did no better than predicting no change, and those with a gap of over 6 eV were about 1.2 eV off. The work and the dipole are unchecked. About a fifth of the library was added after this comparison: most of its magnets, ordered alloys and semimetals, every crystal of over 24 atoms, and those with Pr, Nd or a noble gas.", "properties": {"valence offset": {"bar": "missed, with a mean error in a change of 0.92 eV, against a bar of 0.35 and 1.76 for predicting no change", "least_change_taken_as_resolved": "0.95 eV"}, "conduction offset": {"bar": "missed, with a mean error in a change of 0.70 eV, against a bar of 0.35 and 1.42 for predicting no change", "least_change_taken_as_resolved": "0.95 eV"}}}, "known_limit": "Our DFT code often warns that a k-mesh, which is shifted off Γ, lacks the crystal's symmetry. For 107 bulk crystals with that warning, the HSE06 gaps were within 0.1 eV of VASP's. Its effect on the slabs is untested.", "warnings": ["Nothing tests how far the two crystals would react in time, or whether this interface could be grown. Other faces, endings or oxygen contents can give very different values."], "caution": "Some of these results are doubtful; see the notes after them.", "substrate": {"formula": "ScF3", "space_group": "Pm-3m", "lattice_lengths_A": [4.032, 4.032, 4.032], "face": "(100)", "cells_in_the_ending": 2, "outer_planes_before_relaxing": "F, Sc₂F₄ at 2.0 Å", "on_the_relaxed_bare_face": "each element's outermost atom lies at a depth of 0.0 Å for F and 1.8 Å for Sc", "hse06_gap_eV": 8.79, "r2scan_rvv10_gap_without_spin_orbit_coupling_eV": 6.98, "spin_orbit_coupling_included": false, "bare_ionisation_energy_eV": 11.94, "bare_electron_affinity_eV": 3.14}, "film": {"formula": "Ba3In2O6", "space_group": "I4/mmm", "lattice_lengths_A": [4.193, 4.193, 21.545], "face": "(001)", "cells_in_the_ending": 1, "outer_planes_before_relaxing": "O, Ba at 0.3 Å, In at 2.1 Å, O₂ at 2.5 Å", "on_the_relaxed_bare_face": "each element's outermost atom lies at a depth of 0.0 Å for O, 0.3 Å for Ba and 2.1 Å for In", "note": "The lattice lengths are the unstrained crystal's, and the bare levels the strained film's.", "hse06_gap_eV": 2.12, "r2scan_rvv10_gap_without_spin_orbit_coupling_eV": 1.33, "spin_orbit_coupling_included": true, "bare_ionisation_energy_eV": 4.67, "bare_electron_affinity_eV": 2.55}, "fit": "2 cells of Ba₃In₂O₆(001) on 2 of ScF₃(100), with [110] along [011], in 32.5 Å² and 106 atoms; the film is strained by −3.8% and −3.8% in the plane and +3.2% along its normal", "values": {"valence_offset_eV": 3.44, "conduction_offset_eV": -3.24, "work_of_separation_J_per_m2": 1.5, "shortest_distance_across_A": 2.15, "interface_dipole_eV": -3.83, "alignment": "straddling (type I), with the lower conduction edge in Ba₃In₂O₆ and the higher valence edge in Ba₃In₂O₆"}, "standard_errors": {}, "definitions": {"valence_offset_eV": "The film's valence edge less the substrate's.", "conduction_offset_eV": "The film's conduction edge less the substrate's.", "work_of_separation_J_per_m2": "The energy to part the interface into two relaxed slabs, with the film still strained.", "shortest_distance_across_A": "The shortest distance between an atom of the substrate and one of the film.", "interface_dipole_eV": "How far joining raises the film's levels against the substrate's, from where a common vacuum level puts them."}, "search": ["the learned potential PET-MAD, with D3's dispersion, relaxed 32 placings, and has a work of separation of 1.48 J/m² for this one", "ScF₃(100) is made neutral by a partly filled outer plane, and ends, before relaxing and in 2 cells of its face, in F, Sc₂F₄ at 2.0 Å", "Ba₃In₂O₆ ends, before relaxing and in one cell of its face, in O, Ba at 0.3 Å, In at 2.1 Å, O₂ at 2.5 Å"], "other_endings": [], "bonding": "shortest distance across 2.15 Å (O–Sc, the film's atom first); contacts within 1.17 times their covalent radii and 0.7 Å of both atoms' shortest: O–Sc 6.2 per nm² at 2.15–2.16 Å, Ba–F 24.6 per nm² at 2.43–2.99 Å", "structure": {"cell_A": [[4.032, 4.032, 0.0], [-4.032, 4.032, 0.0], [0.0, 0.0, 64.8]], "symbols": "F Sc F F Sc F F F F Sc F F Sc F F F F Sc F F Sc F F F F Sc F F Sc F F F F Sc F F Sc F F F O Ba In O O Ba O O In Ba O O Ba In O O Ba O O In Ba O O Ba In O O Ba O O In Ba O O Ba In O O Ba O O In Ba O O Ba In O O Ba O O In Ba O O Ba In O O Ba O O In Ba O", "substrate_atoms": 40, "positions_from_the_learned_potential_A": [[0.01, 0.03, 6.81], [-0.0, 8.06, 8.64], [1.97, 4.04, 8.72], [-0.02, 6.0, 8.71], [-0.0, 4.03, 8.94], [-1.97, 4.02, 8.74], [0.01, 2.06, 8.74], [4.03, 4.03, 10.83], [0.0, 4.04, 10.86], [0.0, 0.0, 12.85], [2.02, 4.03, 12.85], [-0.0, 6.05, 12.85], [0.0, 4.03, 12.85], [-2.02, 4.03, 12.85], [0.0, 2.02, 12.85], [0.0, 0.0, 14.87], [0.0, 4.03, 14.87], [0.0, 0.0, 16.88], [2.02, 4.03, 16.88], [-0.0, 6.05, 16.88], [0.0, 4.03, 16.88], [-2.02, 4.03, 16.88], [0.0, 2.02, 16.88], [0.0, 0.0, 18.9], [0.0, 4.03, 18.9], [0.0, 0.0, 20.91], [2.02, 4.03, 20.91], [-0.0, 6.05, 20.91], [0.0, 4.03, 20.91], [-2.02, 4.03, 20.91], [0.0, 2.02, 20.91], [-3.88, 4.02, 22.93], [-0.16, 4.03, 22.93], [-0.21, 0.42, 24.84], [2.02, 5.2, 23.92], [-0.13, 6.43, 25.11], [0.14, 4.45, 24.86], [-2.03, 4.38, 24.96], [0.1, 2.4, 25.12], [1.98, 4.11, 25.82], [-0.03, 4.33, 57.99], [1.99, 2.31, 57.7], [-0.03, 4.33, 55.91], [-2.04, 4.33, 55.45], [-0.03, 6.35, 55.45], [1.99, 2.31, 53.6], [-2.04, 4.33, 51.75], [-0.03, 6.34, 51.75], [-0.03, 4.33, 51.29], [1.99, 2.31, 49.51], [-0.03, 4.33, 49.18], [1.99, 2.31, 46.9], [-0.03, 4.33, 46.57], [1.99, 2.31, 44.78], [-0.03, 6.35, 44.33], [-2.04, 4.33, 44.33], [-0.03, 4.33, 42.48], [-0.03, 6.35, 40.63], [-2.04, 4.33, 40.63], [1.99, 2.31, 40.18], [-0.03, 4.33, 38.39], [1.99, 2.31, 38.07], [-0.03, 4.33, 35.78], [1.99, 2.31, 35.46], [-0.03, 4.33, 33.67], [-2.05, 4.33, 33.22], [-0.03, 6.34, 33.21], [1.99, 2.31, 31.37], [-2.04, 4.32, 29.58], [-0.03, 6.35, 29.51], [-0.02, 4.33, 29.07], [1.99, 2.2, 27.34], [-0.21, 4.39, 26.97], [-0.03, 0.3, 57.99], [-2.04, 2.31, 57.7], [-0.03, 0.3, 55.91], [1.99, 4.33, 55.45], [-0.03, 2.31, 55.45], [-2.04, 2.31, 53.6], [1.99, 4.33, 51.75], [-0.03, 2.31, 51.75], [-0.03, 0.3, 51.29], [-2.04, 2.31, 49.51], [-0.03, 0.3, 49.18], [-2.05, 2.31, 46.9], [-0.03, 0.3, 46.57], [-2.05, 2.31, 44.78], [-0.03, 2.31, 44.33], [1.99, 4.33, 44.33], [-0.03, 0.3, 42.48], [-0.03, 2.31, 40.63], [1.99, 4.33, 40.63], [-2.04, 2.31, 40.18], [-0.03, 0.3, 38.39], [-2.05, 2.31, 38.07], [-0.03, 0.3, 35.78], [-2.05, 2.31, 35.46], [-0.03, 0.3, 33.67], [1.99, 4.33, 33.22], [-0.03, 2.31, 33.21], [-2.04, 2.31, 31.35], [1.99, 4.33, 29.49], [-0.02, 2.32, 29.5], [-0.03, 0.3, 29.07], [-2.04, 2.41, 27.16], [0.15, 0.36, 26.97]], "relaxed_positions_A": [[0.01, 0.03, 6.81], [-0.0, 8.06, 8.64], [1.97, 4.04, 8.72], [-0.02, 6.0, 8.71], [-0.0, 4.03, 8.94], [-1.97, 4.02, 8.74], [0.01, 2.06, 8.74], [4.03, 4.03, 10.83], [0.0, 4.04, 10.86], [0.0, 0.0, 12.85], [2.02, 4.03, 12.85], [0.0, 6.05, 12.85], [0.0, 4.03, 12.85], [-2.02, 4.03, 12.85], [0.0, 2.02, 12.85], [0.0, 0.0, 14.87], [0.0, 4.03, 14.87], [0.0, 0.0, 16.88], [2.02, 4.03, 16.88], [0.0, 6.05, 16.88], [0.0, 4.03, 16.88], [-2.02, 4.03, 16.88], [0.0, 2.02, 16.88], [0.0, 0.0, 18.9], [0.0, 4.03, 18.9], [0.0, 0.0, 20.91], [2.02, 4.03, 20.91], [0.0, 6.05, 20.91], [0.0, 4.03, 20.91], [-2.02, 4.03, 20.91], [0.0, 2.02, 20.91], [-3.88, 4.02, 22.93], [-0.16, 4.02, 22.93], [-0.21, 0.43, 24.84], [2.02, 5.22, 23.91], [-0.13, 6.44, 25.11], [0.15, 4.46, 24.85], [-2.03, 4.4, 24.97], [0.09, 2.41, 25.12], [1.99, 4.11, 25.81], [-0.03, 4.33, 57.99], [1.99, 2.31, 57.69], [-0.03, 4.33, 55.9], [-2.04, 4.33, 55.44], [-0.03, 6.34, 55.44], [1.99, 2.31, 53.59], [-2.04, 4.33, 51.74], [-0.03, 6.34, 51.74], [-0.03, 4.33, 51.28], [1.99, 2.31, 49.5], [-0.03, 4.33, 49.17], [1.99, 2.31, 46.89], [-0.03, 4.33, 46.56], [1.99, 2.31, 44.78], [-0.03, 6.34, 44.32], [-2.04, 4.33, 44.32], [-0.03, 4.33, 42.47], [-0.03, 6.34, 40.63], [-2.04, 4.33, 40.63], [1.99, 2.31, 40.17], [-0.03, 4.33, 38.38], [1.99, 2.31, 38.06], [-0.03, 4.33, 35.77], [1.99, 2.31, 35.45], [-0.03, 4.33, 33.66], [-2.04, 4.33, 33.21], [-0.03, 6.34, 33.21], [1.99, 2.31, 31.37], [-2.04, 4.32, 29.57], [-0.03, 6.35, 29.5], [-0.02, 4.33, 29.06], [1.99, 2.21, 27.33], [-0.2, 4.4, 26.97], [-0.03, 0.3, 57.99], [-2.04, 2.31, 57.69], [-0.03, 0.3, 55.9], [1.99, 4.33, 55.44], [-0.03, 2.31, 55.44], [-2.04, 2.31, 53.59], [1.99, 4.33, 51.74], [-0.03, 2.31, 51.74], [-0.03, 0.29, 51.28], [-2.04, 2.31, 49.5], [-0.03, 0.3, 49.17], [-2.05, 2.31, 46.89], [-0.03, 0.29, 46.56], [-2.04, 2.31, 44.78], [-0.03, 2.31, 44.32], [1.99, 4.33, 44.32], [-0.03, 0.3, 42.47], [-0.03, 2.31, 40.63], [1.99, 4.33, 40.63], [-2.04, 2.31, 40.17], [-0.03, 0.29, 38.38], [-2.04, 2.31, 38.06], [-0.03, 0.3, 35.77], [-2.04, 2.31, 35.45], [-0.03, 0.3, 33.66], [1.99, 4.33, 33.21], [-0.03, 2.31, 33.21], [-2.04, 2.31, 31.35], [1.99, 4.33, 29.5], [-0.02, 2.32, 29.5], [-0.03, 0.3, 29.06], [-2.04, 2.42, 27.16], [0.15, 0.36, 26.97]], "largest_force_eV_per_A": 0.041}, "notes_on_the_results": {"warnings": ["ScF₃'s bare levels, and so the dipole, are those of its partly filled plane, and may be far from a real surface's. So may the line-up, where the crystals hardly bond.", "In the slab of Ba₃In₂O₆, the elements' potentials have shifted from the bulk's by amounts that differ by 0.31 eV, and their mean places its edges.", "The joined cell has rearranged, moving an atom of F in ScF₃ by 2.3 Å, and another search could end elsewhere."]}, "run_times": ["structure search with the learned potential PET-MAD and D3 (106 atoms): 258 s on 16 vCPUs (AMD EPYC).", "r²SCAN+rVV10 potentials and edges of a bulk crystal in our DFT code, 2 runs (4 to 11 atoms): 6 to 12 s each on 16 vCPUs (AMD EPYC).", "HSE06 band edges of a bulk crystal in our DFT code, 2 runs (4 to 11 atoms): 5 to 8 s each on 16 vCPUs (AMD EPYC).", "r²SCAN+rVV10 relaxation of a slab in our DFT code, 3 runs (40 to 106 atoms): 40 to 278 s each on 16 vCPUs (AMD EPYC, Intel Xeon).", "r²SCAN+rVV10 single point of a slab in our DFT code, 3 runs (40 to 106 atoms): 22 to 132 s each on 16 vCPUs (Intel Xeon)."]}